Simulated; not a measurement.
{"formula": "Hf2Ir5Ga", "space_group": "Pbam", "property": "orbital make-up of the electronic states", "method": {"name": "r²SCAN, with Löwdin's projections of the states", "program": "our DFT code", "known_error": "In our tests on 61 crystals, our DFT code and VASP agreed within 0.05 eV on a centre and 1 point on a share nine times in ten, but another choice of orbitals often changes a share by 10 to 60% of itself, and typically moves a centre by 0.1 eV, or by 0.3 for an early metal's d and 0.7 for a metal's p."}, "notes": ["Our DFT code projects the states on free atoms' orbitals, made orthogonal by Löwdin's method, and our own script averages over energy, so counts and shares are approximate.", "A shell's centre is the mean energy of the middle 80% of its filled states, over all its element's atoms, and its marks are the means around their 10% and 90% points. Its count includes its share of the bonds, so a formally empty shell has one too.", "Energies are from the Fermi level, and states are counted down to −12 eV, or −17 for Hf 5d, Ga 4s and Ga 4p. A shell may have gaps between its marks, so its centre is a mean and needn't be a level. Weight in a distant band can pull a mark far out, and the centre too.", "Densities of states are of both spins, and are converged to about 5%, except beside narrow peaks and in dips. Those at the Fermi level are averaged over about 0.1 eV, so beside a steep edge they take in its tail.", "The rest of the states lies in shells that aren't named, such as most elements' outer s, or in no orbital, as between the atoms. Most metals' empty p shells aren't projected on, so their neighbours' counts and shares take in part of that weight.", "These states are calculated without spin–orbit coupling, which would split Hf 5d and Ir 5d."], "values": {"filled_shells": {"Hf 5d": {"electrons_per_atom": 3.0, "centre_eV": -3.69, "lower_mark_eV": -6.3, "upper_mark_eV": -1.1}, "Ir 5d": {"electrons_per_atom": 7.9, "centre_eV": -3.18, "lower_mark_eV": -5.6, "upper_mark_eV": -1.1}, "Ga 4s": {"electrons_per_atom": 1.1, "centre_eV": -7.78, "lower_mark_eV": -9.6, "upper_mark_eV": -2.8}, "Ga 4p": {"electrons_per_atom": 2.4, "centre_eV": -4.1, "lower_mark_eV": -7.1, "upper_mark_eV": -1.1}}, "states_at_the_fermi_level_per_eV_per_atom": 0.47, "mean_states_per_eV_per_atom_in_ranges_from_the_fermi_level": {"−1.5 to 0 eV": 0.76, "−0.3 to 0 eV": 0.32, "0 to 0.3 eV": 0.38, "0 to 1.5 eV": 0.26}, "shares_at_the_fermi_level_percent": {"Ir 5d": 85, "Hf 5d": 6, "Ga 4p": 2, "the rest": 7}, "states_at_the_fermi_level_per_eV_per_atom_of_its_element": {"Hf 5d": 0.11, "Ir 5d": 0.63, "Ga 4s": 0.016, "Ga 4p": 0.087}}, "structure": {"cell": {"a": 5.537, "b": 11.006, "c": 4.043}, "sites": [["Hf", "4g", 0.2001, 0.1361, 0], ["Ir", "2b", 0, 0, 0.5], ["Ir", "4g", 0.2021, 0.3864, 0], ["Ir", "4h", 0.0474, 0.7524, 0.5], ["Ga", "2d", 0, 0.5, 0.5]], "relaxed_in": "r²SCAN", "starting_structure": "a guess, made by putting other elements into another crystal's structure, and relaxing or resizing it with learned potentials"}, "ground_state": {"method": "r²SCAN", "program": "our DFT code", "energy_above_hull_meV_per_atom": 0, "magnetic_order": "none"}, "notes_on_the_results": {"notes": ["Within 1.5 eV of the Fermi level the density of states, per eV and atom and averaged over about 0.1 eV, is highest (1.32) at −1.30 eV. Within 1.5 eV of the Fermi level it is lowest (0.073) at +0.90 eV."]}, "run_times": {"this_property": ["Our DFT code, r²SCAN single point with density of states (16 atoms, 252 k-points, 1,152-point k-mesh for the density of states): 91 s on 16 vCPUs (Intel Xeon)."]}}